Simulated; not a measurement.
{"formula": "Tl6At5Br", "space_group": "C2/m", "property": "Bader charges", "method": {"name": "r²SCAN+rVV10, with Bader's analysis of the density", "program": "our DFT code", "known_error": "In our tests on over 100 crystals, our DFT code's and VASP's mean charges of an element differed by 0.01 e in the median, and by about 0.3 e at most, in perchlorates, where our DFT code's match a calculation with all the electrons."}, "notes": ["A Bader charge is not an oxidation state: in a salt it's usually smaller, and in an alloy it also counts how the atoms share the space.", "Our own script averages the atoms' charges, and gives any maximum of the density on a bond between two like atoms of a non-metal or metalloid to those atoms.", "The values leave out spin–orbit coupling.", "The remaining notes are on the crystal's structure and ground state.", "Nearly all the compounds of At from which the hull is built are copies of like elements' compounds, so a missing competing phase is likelier than usual.", "Spin–orbit coupling, left out unless a result names it, is strong in At. In our r²SCAN tests it raised four astatides' formation energies by 0.2 eV per At atom, lowered KAtF₄'s by as much, and narrowed the astatides' gaps by up to 0.9 eV.", "Without spin–orbit coupling, the gap in r²SCAN+rVV10 of a halide of Tl or Pb is typically about 10% too narrow.", "With spin–orbit coupling a gap in r²SCAN+rVV10 is usually too narrow, so it needn't be nearer the real one than the gap without."], "structure": {"cell": {"a": 8.519, "b": 14.873, "c": 8.546, "beta": 109.8}, "sites": [["Tl", "4i", 0.2687, 0, 0.7508], ["Tl", "8j", 0.236, 0.3411, 0.7372], ["At", "2a", 0, 0, 0], ["At", "4g", 0, 0.3226, 0], ["At", "4h", 0, 0.1619, 0.5], ["Br", "2d", 0, 0.5, 0.5]], "relaxed_in": "r²SCAN+rVV10", "starting_structure": "a guess, made by putting other elements into another crystal's structure, with its cell estimated from like compounds, by learned potentials and a fit to DFT's volumes"}, "values": {"mean_charges_e": {"Tl": 0.54, "At": -0.52, "Br": -0.68}, "mean_basin_volumes_Å3": {"Tl": 34.0, "At": 53.1, "Br": 39.7}}, "ground_state": {"method": "r²SCAN+rVV10", "program": "our DFT code", "energy_above_hull_meV_per_atom": 24, "magnetic_order": "none"}, "run_times": {"this_property": ["Our DFT code, r²SCAN+rVV10 single point with Bader charges (12 atoms, 100 k-points): 11 s on 16 vCPUs (AMD EPYC)."]}}